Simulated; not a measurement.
{"material": "amorphous As₅₉S₄₁", "family": "chalcogenide glasses", "design": {"Ge": 0, "As": 59, "Sb": 0, "Si": 0, "Ga": 0, "chalcogens": {"S": 100}}, "nominal_atomic_percent": {"As": 59, "S": 41.0}, "method": "One small cell of this glass, which a learned potential quenched from the melt. r²SCAN-D3 in the DFT code relaxed the atoms without spin, in a cell whose volume the potential had set, and HSE06 was run on the result. A gap lies between a cell's highest filled and lowest empty levels at Γ. The gap without tail states leaves about four orbitals per hundred atoms out of each band. The formation energy is from the elements' crystals, with no correction. The quench is many orders of magnitude faster than any real melt's, and the glass has no hydrogen or pores, so a deposited film may be denser or lighter. This composition may crystallise or unmix when it is really melted. In tests r²SCAN-D3 lowered the potential's resting cells by 20 to 75 meV/atom, so the potential's structures are approximate.", "check_against_measurements": "None of these values has been checked against measurements.", "atoms_in_the_cell": {"As": 48, "S": 33}, "shows_crystalline_order": false, "formation_energy_ev_per_atom": -0.0, "r2scan_gap_ev": 0.821, "r2scan_gap_without_tail_states_ev": 1.744, "hse06_gap_ev": 1.227, "hse06_gap_without_tail_states_ev": 2.248, "relaxation": {"converged": true, "steps": 29, "energy_change_ev": -1.95, "largest_force_left_ev_per_angstrom": 0.04}, "structure_from_the_learned_potential": {"cubic_cell_side_angstrom": 13.072, "positions_angstrom": {"As": [[8.837, 1.33, 4.141], [2.783, 9.421, 8.888], [4.932, 1.73, 11.479], [11.593, 4.278, 5.397], [7.189, 11.514, 3.286], [3.514, 6.116, 4.648], [9.678, 5.691, 2.852], [0.83, 8.148, 7.893], [5.334, 3.323, 7.408], [12.284, 1.893, 5.159], [3.456, 2.663, 4.652], [1.684, 3.196, 10.605], [10.643, 11.085, 9.482], [9.564, 12.281, 2.892], [12.827, 11.716, 8.405], [0.739, 5.473, 10.44], [8.402, 9.068, 11.172], [10.962, 7.001, 1.079], [12.451, 5.032, 0.643], [2.087, 10.506, 5.676], [9.235, 10.212, 7.594], [6.98, 7.029, 11.08], [10.119, 11.93, 0.319], [6.894, 6.491, 5.574], [1.11, 7.027, 2.671], [7.254, 9.73, 9.011], [12.886, 10.011, 6.628], [10.161, 1.15, 6.231], [7.447, 4.804, 0.775], [12.891, 4.094, 7.545], [7.215, 2.261, 10.567], [3.376, 11.626, 2.129], [1.208, 6.375, 12.706], [6.663, 12.091, 9.02], [5.857, 8.107, 0.176], [3.036, 9.207, 1.402], [9.865, 7.744, 7.531], [5.286, 12.583, 12.55], [9.727, 3.55, 6.861], [9.438, 9.063, 3.794], [3.843, 4.413, 10.119], [8.048, 12.98, 10.849], [0.967, 11.858, 2.914], [0.949, 10.449, 10.225], [6.781, 3.937, 5.423], [12.983, 0.241, 0.003], [2.891, 4.748, 0.561], [4.608, 11.724, 10.332]], "S": [[7.087, 2.153, 8.304], [7.073, 0.103, 4.829], [8.507, 5.659, 12.017], [1.873, 2.879, 12.813], [7.2, 9.923, 12.897], [4.541, 5.151, 12.156], [0.479, 0.837, 2.129], [10.812, 0.98, 0.054], [3.852, 0.719, 9.774], [12.842, 8.536, 9.89], [4.815, 6.992, 6.315], [7.677, 6.572, 2.208], [4.349, 1.559, 6.41], [7.523, 9.798, 4.762], [10.98, 3.72, 8.739], [3.166, 11.192, 7.541], [9.288, 3.81, 1.654], [9.842, 0.131, 9.461], [12.235, 8.157, 2.546], [5.328, 3.705, 3.738], [2.655, 4.418, 5.865], [3.953, 8.978, 12.373], [3.076, 12.524, 0.108], [0.381, 1.942, 7.102], [10.701, 10.933, 4.243], [7.834, 6.672, 7.641], [1.605, 7.368, 4.866], [12.241, 11.166, 0.376], [4.83, 8.405, 2.421], [10.385, 7.594, 5.358], [2.659, 6.239, 9.502], [0.272, 4.891, 2.729], [1.591, 12.596, 4.97]]}}, "structure_relaxed_by_dft": {"cubic_cell_side_angstrom": 13.072, "positions_angstrom": {"As": [[8.53, 2.256, 4.537], [2.315, 9.467, 9.037], [5.215, 1.659, 11.849], [11.615, 4.839, 5.824], [7.66, 12.827, 2.418], [3.305, 5.6, 4.771], [9.834, 5.31, 2.713], [0.405, 8.031, 8.347], [5.348, 2.981, 7.602], [12.141, 2.397, 5.421], [3.617, 2.058, 4.788], [1.958, 3.403, 10.861], [10.247, 10.902, 8.994], [10.203, 12.881, 2.484], [12.316, 11.596, 7.824], [1.029, 5.718, 10.767], [8.444, 8.659, 10.505], [10.996, 7.057, 1.231], [12.542, 5.25, 0.511], [1.628, 10.12, 5.496], [8.619, 10.42, 7.135], [6.785, 6.936, 11.206], [10.58, 12.025, 0.09], [6.497, 6.43, 5.446], [0.969, 6.717, 3.004], [6.916, 9.643, 8.76], [12.543, 9.514, 6.599], [9.971, 1.696, 6.429], [7.754, 4.29, 0.489], [12.8, 4.391, 7.979], [7.431, 2.11, 10.727], [3.782, 11.505, 2.638], [1.497, 6.618, 13.009], [6.463, 12.006, 9.159], [6.476, 8.301, 0.236], [3.333, 9.154, 1.756], [9.483, 8.125, 6.595], [5.418, 12.288, 12.683], [9.631, 4.077, 7.158], [9.242, 9.668, 2.861], [4.17, 4.529, 10.529], [8.104, 12.8, 10.863], [1.242, 11.696, 3.006], [0.527, 11.007, 9.878], [6.743, 3.78, 5.571], [0.45, 0.045, 13.068], [2.9, 4.827, 0.932], [4.405, 11.77, 10.481]], "S": [[7.239, 2.116, 8.457], [7.448, 0.309, 4.609], [8.56, 5.716, 11.961], [2.021, 2.978, 13.016], [7.964, 9.815, 12.394], [4.659, 5.168, 12.657], [0.664, 0.655, 2.207], [11.465, 0.951, 12.578], [3.914, 0.926, 10.162], [12.663, 8.963, 10.256], [4.535, 6.425, 6.52], [7.634, 5.732, 2.261], [4.583, 1.12, 6.569], [7.167, 10.688, 2.835], [10.795, 4.44, 9.061], [3.21, 10.15, 7.124], [9.803, 3.602, 1.173], [9.749, 13.07, 9.345], [12.216, 8.021, 2.884], [5.337, 3.327, 3.899], [2.487, 3.734, 5.837], [4.526, 9.245, 12.739], [3.514, 12.711, 0.748], [12.993, 2.146, 7.521], [10.519, 11.183, 3.903], [7.664, 6.829, 7.31], [1.349, 6.698, 5.261], [12.614, 11.031, 0.322], [4.567, 8.0, 3.063], [9.021, 7.955, 4.37], [2.924, 6.191, 9.602], [0.025, 4.654, 2.628], [1.255, 12.348, 5.179]]}}, "run_times": ["a learned potential's quench at 0.5 K/ps in LAMMPS, 4 melts to a run, 4 runs (400 atoms): 6,745 to 6,798 s each on 4 vCPUs (AMD EPYC).", "a learned potential's quench of 6 small cells in LAMMPS (81 atoms): 228 s on 4 vCPUs (AMD EPYC).", "r²SCAN-D3 relaxation, 6 runs (78 to 81 atoms): 193 to 311 s each on 16 vCPUs (AMD EPYC, Intel Xeon).", "r²SCAN-D3 single point, 6 runs (78 to 81 atoms): 12 to 17 s each on 16 vCPUs (AMD EPYC, Intel Xeon).", "HSE06 single point, 6 runs (78 to 81 atoms): 32 to 64 s each on 16 vCPUs (AMD EPYC)."]}